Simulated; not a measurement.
{"series": "Adsorption of compounds of Ga on fluorinated monoclinic HfO₂(-111), with 18.3 F per nm²", "what_changes": "the ligands", "about": "These values are gathered from the members' own records, and the series may have further members that aren't given here. A pair of members is compared in the methods that have both. The methods disagree on it if two put it in opposite orders, each by more than any stated margin, and it's otherwise too close to tell if one is within that margin. Signs are counted likewise. A percentage is null where the mean size is within the margin. Agreement between methods doesn't show that they're right.", "quantities": [{"quantity": "adsorption energy, in eV", "methods_and_checks": ["Plane-wave PAW DFT, with one adsorbate in a periodic slab's cell. A learned potential proposed the poses, r²SCAN+rVV10 relaxed the best, and the other functionals took its lowest structure, which they relaxed again on metals and left as it was elsewhere, so another form may be lower in them. Each value is for the lowest structure found in which the adsorbate stays whole, counted from the clean slab and the free adsorbate, and is negative for binding. A member that reacted in every start, or in effect in its lowest structure, is missing. Reactions weren't searched for and no barrier was calculated, so a member with no remark on a lower product may be only metastable too. Members can also differ in their cell, as each one's coverage shows, and unlike surfaces in their slab's thickness and in how fully they're ended."], "members": [{"member": "GaCl3", "note": "0.8 per nm²; Cl bonded to the surface's Hf at 2.80 Å, with 1 Hf–F bond of the slab opened; counted from a metastable form of the clean slab; counted from the monomer, though its vapour can be largely dimers; its class is unchecked against measurements", "r²SCAN+rVV10": -1.01, "rev-vdW-DF2": -0.67, "RPBE-D3": -0.46, "HSE06-D3": -1.09, "ωB97M-V": -1.02}, {"member": "GaMe3", "note": "0.8 per nm²; C bonded to the surface's Hf at 2.56 Å, with 3 Hf–O and 4 Hf–F bonds of the slab opened; counted from a metastable form of the clean slab; its class is unchecked against measurements", "r²SCAN+rVV10": -0.83, "rev-vdW-DF2": -0.76, "RPBE-D3": -1.01, "HSE06-D3": -0.97, "ωB97M-V": -0.87}, {"member": "GaEt3", "note": "0.8 per nm²; Ga partly bonded to the surface's F at 2.33 Å; counted from a metastable form of the clean slab; its class is unchecked against measurements", "r²SCAN+rVV10": -0.78, "rev-vdW-DF2": -0.59, "RPBE-D3": -0.62, "HSE06-D3": -0.87, "ωB97M-V": -0.82}], "agreement": {"margin": 0.05, "all methods": {"on_each_member's_sign": {"agree": 3, "disagree": 0}, "on_each_pair's_order": {"agree": 0, "disagree": 2, "too_close_to_tell": 1}}, "rev-vdW-DF2 against r²SCAN+rVV10": {"on_each_member's_sign": {"agree": 3, "disagree": 0}, "on_each_pair's_order": {"agree": 1, "disagree": 1, "too_close_to_tell": 1}, "mean_difference": 0.2, "mean_absolute_difference_as_percent_of_the_mean_size": 22.9, "mean_absolute_difference_in_changes_between_members_as_percent_of_their_mean_size": 117.4}, "RPBE-D3 against r²SCAN+rVV10": {"on_each_member's_sign": {"agree": 3, "disagree": 0}, "on_each_pair's_order": {"agree": 0, "disagree": 2, "too_close_to_tell": 1}, "mean_difference": 0.177, "mean_absolute_difference_as_percent_of_the_mean_size": 34.0, "mean_absolute_difference_in_changes_between_members_as_percent_of_their_mean_size": 317.4}, "HSE06-D3 against r²SCAN+rVV10": {"on_each_member's_sign": {"agree": 3, "disagree": 0}, "on_each_pair's_order": {"agree": 2, "disagree": 0, "too_close_to_tell": 1}, "mean_difference": -0.103, "mean_absolute_difference_as_percent_of_the_mean_size": 11.8, "mean_absolute_difference_in_changes_between_members_as_percent_of_their_mean_size": 26.1}, "ωB97M-V against r²SCAN+rVV10": {"on_each_member's_sign": {"agree": 3, "disagree": 0}, "on_each_pair's_order": {"agree": 2, "disagree": 0, "too_close_to_tell": 1}, "mean_difference": -0.03, "mean_absolute_difference_as_percent_of_the_mean_size": 3.4, "mean_absolute_difference_in_changes_between_members_as_percent_of_their_mean_size": 13.0}}}]}